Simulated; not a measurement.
{"formula": "Ag2ZnF8", "space_group": "P2_1/c", "property": "infrared spectrum", "method": {"name": "r²SCAN, from the harmonic vibrations at Γ and the Born charges", "program": "dft", "known_error": "In our tests of r²SCAN on 200 measured infrared and Raman lines of 41 crystals, half of the frequencies were within 1.6% and nine in ten within 7%, soft ones worst, but no intensity was compared with a measurement."}, "notes": ["By symmetry, the optical modes are 15Ag + 15Bg, seen in Raman spectra alone; and 17Au + 16Bu, seen in infrared spectra alone.", "Only a few kinds of bond are examined in naming a mode's motion, so it may also stretch others.", "The lines are at their harmonic, transverse frequencies. Stability away from Γ wasn't calculated. Intensities are areas, averaged over directions and for a mole of the formula as it's written. A relative one has the largest as 100, and is null where symmetry forbids the line. Brackets give the direction of the field that is absorbed. Only the main shares of the kinetic energy are given.", "The remaining notes are on the crystal's structure and ground state.", "In our tests on oxides and fluorides of Cu or Ag that is beyond divalent, the gap in r²SCAN was typically 45 to 65% narrower than HSE06's, which may itself be too wide."], "structure": {"cell": {"a": 5.497, "b": 5.165, "c": 10.981, "beta": 108.86}, "sites": [["Ag", "4e", 0.359, 0.2246, 0.3254], ["Zn", "2a", 0, 0, 0], ["F", "4e", 0.0577, 0.1423, 0.1795], ["F", "4e", 0.1582, 0.1997, 0.4419], ["F", "4e", 0.3353, 0.6925, 0.5319], ["F", "4e", 0.4421, 0.7347, 0.2881]], "relaxed_in": "r²SCAN", "starting_structure": "a guess, made by putting other elements into another crystal's structure, and relaxing or resizing it with learned potentials"}, "values": {"infrared_active_lines": 33, "strongest_line_cm-1": 549, "its_intensity_km_per_mol": 872, "total_intensity_km_per_mol": 2199, "highest_polar_longitudinal_frequency_cm-1": 625, "lines": [{"frequency_cm-1": 40, "symmetry": "Ag", "relative_intensity": null, "raman_active": true, "kinetic_energy": "Ag 59%, F 41%"}, {"frequency_cm-1": 60, "symmetry": "Bu (⊥ b)", "relative_intensity": 0, "raman_active": false, "kinetic_energy": "F 56%, Zn 32%"}, {"frequency_cm-1": 64, "symmetry": "Au (∥ b)", "relative_intensity": 0, "raman_active": false, "kinetic_energy": "F 41%, Ag 37%, Zn 22%"}, {"frequency_cm-1": 66, "symmetry": "Ag", "relative_intensity": null, "raman_active": true, "kinetic_energy": "F 64%, Ag 36%"}, {"frequency_cm-1": 70, "symmetry": "Au (∥ b)", "relative_intensity": 0, "raman_active": false, "kinetic_energy": "F 81%, Ag 18%"}, {"frequency_cm-1": 77, "symmetry": "Bu (⊥ b)", "relative_intensity": 3, "raman_active": false, "kinetic_energy": "F 70%, Zn 23%"}, {"frequency_cm-1": 77, "symmetry": "Bg", "relative_intensity": null, "raman_active": true, "kinetic_energy": "F 60%, Ag 40%"}, {"frequency_cm-1": 82, "symmetry": "Bg", "relative_intensity": null, "raman_active": true, "kinetic_energy": "Ag 62%, F 38%"}, {"frequency_cm-1": 85, "symmetry": "Ag", "relative_intensity": null, "raman_active": true, "kinetic_energy": "F 56%, Ag 44%"}, {"frequency_cm-1": 87, "symmetry": "Au (∥ b)", "relative_intensity": 0, "raman_active": false, "kinetic_energy": "F 37%, Ag 36%, Zn 27%"}, {"frequency_cm-1": 113, "symmetry": "Bu (⊥ b)", "relative_intensity": 0, "raman_active": false, "kinetic_energy": "Ag 59%, F 37%"}, {"frequency_cm-1": 114, "symmetry": "Bg", "relative_intensity": null, "raman_active": true, "kinetic_energy": "Ag 72%, F 28%"}, {"frequency_cm-1": 121, "symmetry": "Ag", "relative_intensity": null, "raman_active": true, "kinetic_energy": "F 71%, Ag 29%"}, {"frequency_cm-1": 122, "symmetry": "Au (∥ b)", "relative_intensity": 0, "raman_active": false, "kinetic_energy": "F 79%, Zn 19%"}, {"frequency_cm-1": 126, "symmetry": "Bg", "relative_intensity": null, "raman_active": true, "kinetic_energy": "F 88%"}, {"frequency_cm-1": 137, "symmetry": "Au (∥ b)", "relative_intensity": 1, "raman_active": false, "kinetic_energy": "F 59%, Ag 23%, Zn 18%"}, {"frequency_cm-1": 145, "symmetry": "Ag", "relative_intensity": null, "raman_active": true, "kinetic_energy": "F 85%, Ag 15%"}, {"frequency_cm-1": 156, "symmetry": "Bg", "relative_intensity": null, "raman_active": true, "kinetic_energy": "F 81%, Ag 19%"}, {"frequency_cm-1": 168, "symmetry": "Au (∥ b)", "relative_intensity": 0, "raman_active": false, "kinetic_energy": "F 55%, Zn 38%"}, {"frequency_cm-1": 168, "symmetry": "Bu (⊥ b)", "relative_intensity": 5, "raman_active": false, "kinetic_energy": "F 56%, Zn 43%"}, {"frequency_cm-1": 175, "symmetry": "Ag", "relative_intensity": null, "raman_active": true, "kinetic_energy": "F 70%, Ag 30%"}, {"frequency_cm-1": 176, "symmetry": "Au (∥ b)", "relative_intensity": 2, "raman_active": false, "kinetic_energy": "Zn 49%, F 33%, Ag 18%"}, {"frequency_cm-1": 181, "symmetry": "Bu (⊥ b)", "relative_intensity": 8, "raman_active": false, "kinetic_energy": "F 48%, Zn 35%, Ag 17%"}, {"frequency_cm-1": 184, "symmetry": "Bu (⊥ b)", "relative_intensity": 1, "raman_active": false, "kinetic_energy": "F 51%, Zn 37%"}, {"frequency_cm-1": 192, "symmetry": "Au (∥ b)", "relative_intensity": 6, "raman_active": false, "kinetic_energy": "F 52%, Ag 32%, Zn 16%"}, {"frequency_cm-1": 193, "symmetry": "Bu (⊥ b)", "relative_intensity": 8, "raman_active": false, "kinetic_energy": "F 75%, Zn 22%"}, {"frequency_cm-1": 195, "symmetry": "Bg", "relative_intensity": null, "raman_active": true, "kinetic_energy": "F 91%"}, {"frequency_cm-1": 205, "symmetry": "Ag", "relative_intensity": null, "raman_active": true, "kinetic_energy": "F 97%"}, {"frequency_cm-1": 212, "symmetry": "Au (∥ b)", "relative_intensity": 5, "raman_active": false, "kinetic_energy": "F 77%, Zn 22%"}, {"frequency_cm-1": 221, "symmetry": "Bg", "relative_intensity": null, "raman_active": true, "kinetic_energy": "F 96%"}, {"frequency_cm-1": 230, "symmetry": "Ag", "relative_intensity": null, "raman_active": true, "kinetic_energy": "F 87%"}, {"frequency_cm-1": 232, "symmetry": "Bu (⊥ b)", "relative_intensity": 0, "raman_active": false, "kinetic_energy": "F 82%"}, {"frequency_cm-1": 242, "symmetry": "Au (∥ b)", "relative_intensity": 0, "raman_active": false, "kinetic_energy": "F 85%"}, {"frequency_cm-1": 255, "symmetry": "Ag", "relative_intensity": null, "raman_active": true, "kinetic_energy": "F 97%"}, {"frequency_cm-1": 257, "symmetry": "Bg", "relative_intensity": null, "raman_active": true, "kinetic_energy": "F 86%"}, {"frequency_cm-1": 262, "symmetry": "Bu (⊥ b)", "relative_intensity": 0, "raman_active": false, "kinetic_energy": "F 79%"}, {"frequency_cm-1": 262, "symmetry": "Bg", "relative_intensity": null, "raman_active": true, "kinetic_energy": "F 94%"}, {"frequency_cm-1": 272, "symmetry": "Bg", "relative_intensity": null, "raman_active": true, "kinetic_energy": "F 93%"}, {"frequency_cm-1": 281, "symmetry": "Ag", "relative_intensity": null, "raman_active": true, "kinetic_energy": "F 93%"}, {"frequency_cm-1": 290, "symmetry": "Au (∥ b)", "relative_intensity": 3, "raman_active": false, "kinetic_energy": "F 75%, Zn 17%", "motion": "stretches Zn–F"}, {"frequency_cm-1": 293, "symmetry": "Bu (⊥ b)", "relative_intensity": 7, "raman_active": false, "kinetic_energy": "F 74%, Zn 21%", "motion": "stretches Zn–F"}, {"frequency_cm-1": 299, "symmetry": "Bu (⊥ b)", "relative_intensity": 3, "raman_active": false, "kinetic_energy": "F 83%", "motion": "stretches Zn–F"}, {"frequency_cm-1": 301, "symmetry": "Au (∥ b)", "relative_intensity": 5, "raman_active": false, "kinetic_energy": "F 75%, Zn 21%", "motion": "stretches Zn–F"}, {"frequency_cm-1": 317, "symmetry": "Ag", "relative_intensity": null, "raman_active": true, "kinetic_energy": "F 93%"}, {"frequency_cm-1": 323, "symmetry": "Bg", "relative_intensity": null, "raman_active": true, "kinetic_energy": "F 93%"}, {"frequency_cm-1": 350, "symmetry": "Bu (⊥ b)", "relative_intensity": 2, "raman_active": false, "kinetic_energy": "F 72%, Zn 24%", "motion": "stretches Zn–F"}, {"frequency_cm-1": 356, "symmetry": "Au (∥ b)", "relative_intensity": 5, "raman_active": false, "kinetic_energy": "F 68%, Zn 26%", "motion": "stretches Zn–F"}, {"frequency_cm-1": 443, "symmetry": "Bg", "relative_intensity": null, "raman_active": true, "kinetic_energy": "F 100%", "motion": "stretches Ag–F"}, {"frequency_cm-1": 458, "symmetry": "Ag", "relative_intensity": null, "raman_active": true, "kinetic_energy": "F 99%", "motion": "stretches Ag–F"}, {"frequency_cm-1": 464, "symmetry": "Au (∥ b)", "relative_intensity": 0, "raman_active": false, "kinetic_energy": "F 99%", "motion": "stretches Ag–F and Zn–F"}, {"frequency_cm-1": 479, "symmetry": "Bu (⊥ b)", "relative_intensity": 9, "raman_active": false, "kinetic_energy": "F 98%", "motion": "stretches Ag–F and Zn–F"}, {"frequency_cm-1": 505, "symmetry": "Bg", "relative_intensity": null, "raman_active": true, "kinetic_energy": "F 97%", "motion": "stretches Ag–F"}, {"frequency_cm-1": 516, "symmetry": "Au (∥ b)", "relative_intensity": 0, "raman_active": false, "kinetic_energy": "F 97%", "motion": "stretches Ag–F"}, {"frequency_cm-1": 529, "symmetry": "Ag", "relative_intensity": null, "raman_active": true, "kinetic_energy": "F 97%", "motion": "stretches Ag–F"}, {"frequency_cm-1": 529, "symmetry": "Bu (⊥ b)", "relative_intensity": 10, "raman_active": false, "kinetic_energy": "F 97%", "motion": "stretches Ag–F"}, {"frequency_cm-1": 539, "symmetry": "Ag", "relative_intensity": null, "raman_active": true, "kinetic_energy": "F 74%, Ag 26%", "motion": "stretches Ag–F"}, {"frequency_cm-1": 549, "symmetry": "Bu (⊥ b)", "relative_intensity": 100, "raman_active": false, "kinetic_energy": "F 75%, Ag 25%", "motion": "stretches Ag–F"}, {"frequency_cm-1": 571, "symmetry": "Bg", "relative_intensity": null, "raman_active": true, "kinetic_energy": "F 78%, Ag 22%", "motion": "stretches Ag–F"}, {"frequency_cm-1": 581, "symmetry": "Au (∥ b)", "relative_intensity": 3, "raman_active": false, "kinetic_energy": "F 76%, Ag 24%", "motion": "stretches Ag–F"}, {"frequency_cm-1": 581, "symmetry": "Bu (⊥ b)", "relative_intensity": 58, "raman_active": false, "kinetic_energy": "F 76%, Ag 24%", "motion": "stretches Ag–F"}, {"frequency_cm-1": 587, "symmetry": "Ag", "relative_intensity": null, "raman_active": true, "kinetic_energy": "F 75%, Ag 25%", "motion": "stretches Ag–F"}, {"frequency_cm-1": 597, "symmetry": "Au (∥ b)", "relative_intensity": 3, "raman_active": false, "kinetic_energy": "F 76%, Ag 24%", "motion": "stretches Ag–F"}, {"frequency_cm-1": 628, "symmetry": "Bg", "relative_intensity": null, "raman_active": true, "kinetic_energy": "F 78%, Ag 22%", "motion": "stretches Ag–F"}]}, "ground_state": {"method": "r²SCAN", "program": "dft", "energy_above_hull_meV_per_atom": 0, "magnetic_order": "none"}, "notes_on_the_results": {"notes": ["The Born charges, as means over directions and each element's atoms, are 2.33 for Ag, 2.70 for Zn and −0.92 for F. A line's dipole needn't follow from the mean Born charges, since their principal values run from 1.43 to 2.92 for Ag, from 2.05 to 3.28 for Zn and from −2.04 to −0.24 for F."]}, "run_times": {"this_property": ["r²SCAN DFPT Γ-point phonons, permittivity and Born charges with their ground state (22 atoms, 90 k-points, further k-points of its own for the field's response): 4.2 min on 16 vCPUs (Intel Xeon)."]}}